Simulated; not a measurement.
{"material": "P6/mmm YGa₂(0001) on P2₁/m V₂O₅(001)", "family": "metals on semiconductors and insulators", "design": {"substrate": "V2O5", "film": "YGa2", "fit": 1}, "method": "One abrupt interface between two stoichiometric slabs in vacuum, at 0 K, with the film strained to the substrate. Indices are on the axes of each space group's standard setting. Each crystal was relaxed beforehand in r²SCAN+rVV10 in VASP. The learned potential PET-MAD ranked its faces and endings, and with D3 chose the arrangement, and but for magnetic metals and some other magnets set the film's thinning and inner displacements and each slab's far face, which DFT holds as they are. r²SCAN+rVV10 in our DFT code (PAW, 480 eV, dipole correction) relaxed up to 6 Å on each side of the interface, and the same atoms of each slab alone, for up to three pairs of endings. The values are those of the pair with the highest work of separation less the cost of its two cuts, which is the potential's less what the bare slabs gain in DFT. Band edges are those of the unstrained bulk crystals in HSE06, plus any spin–orbit shift from r²SCAN in VASP, lined up by the atoms' potentials in each slab's middle, and followed to the interface along any field there.", "check_against_measurements": {"summary": "The barriers were compared with published measurements on 249 pairs, whatever face was measured and with a pair's two barriers related by its measured gap, and were 0.45 eV off for electrons and 0.53 for holes (root mean square), with the largest misses on wide gaps. Their differences between two substrates under one metal beat predicting none, though for electrons only narrowly without the gaps of over 5 eV, but those between two metals on one substrate didn't: they were 0.44 eV off against 0.38, though 70% of those measured at 0.2 eV or more had the right sign. The works were compared with those of 62 pairs, mostly from liquid drops on ceramics or glass and then raised by 28% (the median by which the solid metals' calculated surface energies exceed their liquids' measured surface tensions), and were 0.76 J/m² too high on average, most of all on nitrides, SiC and diamond, and their differences were worse than predicting none (1.04 against 0.54 J/m²). The dipole is unchecked. Where two metals' barriers were calculated to differ by 0.65 eV or more, the measured difference was typically a third of that, so a ranking of metals is the calculation's, and may not hold in real contacts. The 25 electron barriers that were calculated at 0.6 eV or less, with 1.5 eV or more for holes, were 0.5 eV too low on average. About a fifth of the library was added after this comparison: most of its magnets, ordered alloys and semimetals, every crystal of over 24 atoms, and those with Pr, Nd or a noble gas. Eleven electron barriers with those metals, seven of them Cr's, were then 0.77 eV off, or 0.43 without Cr on BN, which was 2.2 eV too low. Three more were stopped unfinished.", "properties": {"electron barrier": {"bar": "missed, with an error in a change of substrate of 0.63 eV, against a bar of 0.40 and 1.31 for predicting no change", "least_change_taken_as_resolved": "0.65 eV"}, "hole barrier": {"bar": "missed, with an error in a change of substrate of 0.80 eV, against a bar of 0.40 and 1.71 for predicting no change", "least_change_taken_as_resolved": "0.8 eV"}}, "failed": {"a barrier's change between two metals on one substrate": "an error of 0.44 eV, against a bar of 0.40 and 0.38 for predicting no change", "work of separation": "an error in a change of 1.04 J/m², against a bar of 0.45 and 0.54 for predicting no change"}}, "known_limit": "Against measurements of liquid metals on crystals with a gap, this method's works of separation did worse than predicting no change. They are those of ideal, clean faces, and can be many times the measured ones, above all on diamond, SiC and nitrides.", "warnings": ["Nothing tests how far the two crystals would react in time, or whether this interface could be grown. Other faces, endings or oxygen contents can give very different values."], "caution": "Some of these results are doubtful; see the notes after them.", "substrate": {"formula": "V2O5", "space_group": "P2_1/m", "lattice_lengths_A": [6.248, 3.549, 6.996], "face": "(001)", "cells_in_the_ending": 1, "outer_planes_before_relaxing": "O, VO at 1.5 Å, O₂ at 2.2 Å, V at 2.8 Å", "on_the_relaxed_bare_face": "each element's outermost atom lies at a depth of 0.0 Å for O and 1.5 Å for V", "hse06_gap_eV": 2.83, "r2scan_rvv10_gap_without_spin_orbit_coupling_eV": 1.75, "spin_orbit_coupling_included": false, "bare_ionisation_energy_eV": 9.77, "bare_electron_affinity_eV": 6.94}, "film": {"formula": "YGa2", "space_group": "P6/mmm", "lattice_lengths_A": [4.164, 4.164, 4.111], "face": "(0001)", "cells_in_the_ending": 1, "outer_planes_before_relaxing": "Y, Ga₂ at 2.1 Å", "on_the_relaxed_bare_face": "each element's outermost atom lies at a depth of 0.0 Å for Y and 1.9 Å for Ga", "note": "The lattice lengths are the unstrained crystal's, and the bare levels the strained film's.", "bare_work_function_eV": 3.82}, "fit": "3 cells of YGa₂(0001) on 2 of V₂O₅(001), with [01-10] along [010], in 44.4 Å² and 111 atoms; the film is strained by +0.0% and −1.6% in the plane and +1.0% along its normal", "values": {"electron_barrier_eV": 0.25, "hole_barrier_eV": 2.58, "work_of_separation_J_per_m2": 4.77, "shortest_distance_across_A": 2.19, "interface_dipole_eV": -3.37}, "standard_errors": {"electron_barrier_eV": 0.2, "hole_barrier_eV": 0.2, "interface_dipole_eV": 0.2}, "definitions": {"electron_barrier_eV": "The substrate's conduction edge less the Fermi level.", "hole_barrier_eV": "The Fermi level less the substrate's valence edge.", "work_of_separation_J_per_m2": "The energy to part the interface into two relaxed slabs, with the film still strained.", "shortest_distance_across_A": "The shortest distance between an atom of the substrate and one of the film.", "interface_dipole_eV": "How far joining raises the film's levels against the substrate's, from where a common vacuum level puts them.", "standard_errors": "Rough allowances for tied endings, a field in a slab, charge in r²SCAN's bands or a semimetal's gap on the k-mesh. They aren't statistical, and leave out the method's own error."}, "search": ["the learned potential PET-MAD, with D3's dispersion, relaxed 32 placings of 2 pairs of endings, and has a work of separation of 4.93 J/m² for this one", "V₂O₅ ends, before relaxing and in one cell of its face, in O, VO at 1.5 Å, O₂ at 2.2 Å, V at 2.8 Å", "YGa₂ ends, before relaxing and in one cell of its face, in Y, Ga₂ at 2.1 Å"], "other_endings": [], "bonding": "shortest distance across 2.19 Å (Y–O, the film's atom first); contacts within 1.17 times their covalent radii and 0.7 Å of both atoms' shortest: Y–O 33.8 per nm² at 2.19–2.56 Å, Y–V 2.3 per nm² at 2.89 Å", "structure": {"cell_A": [[-7.098, 0.0, 0.0], [-3.549, -6.248, 0.0], [0.0, 0.0, 44.8]], "symbols": "O O V O O V O O V O O V O O O O V O O V O O V O O V O O O O V O O V O O V O O V O O O O V O O V O O V O O V O O O O V O O V O O V O O V O O O O V O O V O O V O O V O O Ga Ga Y Ga Ga Y Ga Ga Y Ga Ga Y Ga Ga Y Ga Ga Y Ga Ga Y Ga Ga Y Ga Ga Y", "substrate_atoms": 84, "positions_from_the_learned_potential_A": [[-4.43, -4.37, 6.64], [-4.44, -0.36, 8.02], [-4.43, -4.76, 8.14], [-6.21, -4.74, 8.75], [-4.44, -2.87, 8.88], [-4.44, -1.34, 9.44], [-6.21, -1.04, 9.9], [-4.44, -5.43, 10.38], [-6.21, -5.11, 10.83], [-6.21, -3.58, 11.36], [-4.44, -1.72, 11.53], [-6.21, -1.68, 12.13], [-6.21, -6.1, 12.26], [-4.44, -4.3, 13.63], [-6.21, -2.1, 13.64], [-4.44, -0.3, 15.01], [-4.44, -4.69, 15.15], [-6.21, -4.69, 15.75], [-4.44, -2.82, 15.91], [-4.44, -1.27, 16.44], [-6.21, -0.96, 16.91], [-4.44, -5.4, 17.35], [-6.21, -5.09, 17.82], [-6.21, -3.54, 18.36], [-4.44, -1.67, 18.51], [-6.21, -1.67, 19.11], [-6.21, -6.06, 19.25], [-4.44, -4.26, 20.62], [-6.21, -2.06, 20.63], [-4.34, -0.26, 22.12], [-4.41, -4.6, 22.14], [-6.21, -4.69, 22.87], [-4.36, -2.87, 22.91], [-4.38, -1.3, 23.41], [-6.22, -1.07, 23.86], [-4.46, -5.67, 24.39], [-6.17, -5.05, 24.73], [-5.92, -3.49, 25.36], [-4.38, -1.43, 25.55], [-6.23, -1.61, 25.76], [-5.86, -5.73, 26.75], [-5.9, -2.08, 27.65], [-7.98, -4.37, 6.64], [-0.89, -0.36, 8.02], [-7.98, -4.76, 8.14], [-9.76, -4.74, 8.75], [-7.99, -2.87, 8.88], [-0.89, -1.34, 9.44], [-2.66, -1.04, 9.9], [-7.99, -5.43, 10.38], [-9.76, -5.11, 10.83], [-2.66, -3.58, 11.36], [-7.99, -1.72, 11.53], [-2.66, -1.68, 12.13], [-9.76, -6.1, 12.26], [-7.99, -4.3, 13.63], [-2.66, -2.1, 13.64], [-0.89, -0.3, 15.01], [-7.99, -4.69, 15.15], [-9.76, -4.69, 15.75], [-7.99, -2.82, 15.91], [-0.89, -1.27, 16.44], [-2.66, -0.96, 16.91], [-7.99, -5.4, 17.35], [-9.76, -5.09, 17.82], [-2.66, -3.54, 18.36], [-7.99, -1.67, 18.51], [-2.66, -1.67, 19.11], [-9.76, -6.06, 19.25], [-7.99, -4.26, 20.62], [-2.66, -2.06, 20.63], [-0.97, -0.3, 21.85], [-8.0, -4.57, 22.15], [-9.74, -4.79, 22.8], [-8.03, -2.83, 22.92], [-0.91, -1.19, 23.22], [-2.61, -1.08, 24.05], [-7.95, -5.29, 24.82], [-9.77, -5.5, 24.75], [-3.02, -3.76, 25.53], [-8.01, -1.95, 25.85], [-2.67, -2.13, 25.7], [-9.98, -6.1, 26.61], [-2.99, -2.03, 27.55], [-3.28, -1.17, 38.16], [-2.11, -3.25, 38.16], [-4.46, -3.25, 36.32], [-3.28, -1.17, 34.26], [-2.1, -3.25, 34.27], [-4.47, -3.3, 32.17], [-3.27, -1.16, 30.42], [-2.1, -3.27, 30.21], [-4.66, -3.86, 27.3], [-3.28, -5.34, 38.16], [-5.66, -1.17, 38.16], [-0.92, -1.17, 36.32], [-3.28, -5.33, 34.26], [-5.65, -1.17, 34.27], [-0.9, -1.16, 32.2], [-3.26, -5.33, 30.03], [-5.65, -1.16, 30.37], [-0.92, -1.08, 27.96], [-6.83, -3.25, 38.16], [-5.66, -5.34, 38.16], [-8.01, -5.33, 36.32], [-6.82, -3.25, 34.26], [-5.65, -5.33, 34.27], [-8.03, -5.31, 32.25], [-6.84, -3.28, 30.2], [-5.66, -5.34, 30.12], [-4.33, -0.15, 27.52]], "relaxed_positions_A": [[-4.43, -4.37, 6.64], [-4.44, -0.36, 8.02], [-4.43, -4.76, 8.14], [-6.21, -4.74, 8.75], [-4.44, -2.87, 8.88], [-4.44, -1.34, 9.44], [-6.21, -1.04, 9.9], [-4.44, -5.43, 10.38], [-6.21, -5.11, 10.83], [-6.21, -3.58, 11.36], [-4.44, -1.72, 11.53], [-6.21, -1.68, 12.13], [-6.21, -6.1, 12.26], [-4.44, -4.3, 13.63], [-6.21, -2.1, 13.64], [-4.44, -0.3, 15.01], [-4.44, -4.69, 15.15], [-6.21, -4.69, 15.75], [-4.44, -2.82, 15.91], [-4.44, -1.27, 16.44], [-6.21, -0.96, 16.91], [-4.44, -5.4, 17.35], [-6.21, -5.09, 17.82], [-6.21, -3.54, 18.36], [-4.44, -1.67, 18.51], [-6.21, -1.67, 19.11], [-6.21, -6.06, 19.25], [-4.44, -4.26, 20.62], [-6.21, -2.06, 20.63], [-4.34, -0.24, 22.15], [-4.41, -4.58, 22.14], [-6.22, -4.68, 22.9], [-4.38, -2.84, 22.89], [-4.39, -1.29, 23.43], [-6.22, -1.04, 23.86], [-4.47, -5.66, 24.39], [-6.18, -5.06, 24.76], [-5.9, -3.48, 25.37], [-4.39, -1.4, 25.53], [-6.23, -1.58, 25.77], [-5.91, -5.75, 26.71], [-5.87, -2.09, 27.63], [-7.98, -4.37, 6.64], [-0.89, -0.36, 8.02], [-7.98, -4.76, 8.14], [-9.76, -4.74, 8.75], [-7.99, -2.87, 8.88], [-0.89, -1.34, 9.44], [-2.66, -1.04, 9.9], [-7.99, -5.43, 10.38], [-9.76, -5.11, 10.83], [-2.66, -3.58, 11.36], [-7.99, -1.72, 11.53], [-2.66, -1.68, 12.13], [-9.76, -6.1, 12.26], [-7.99, -4.3, 13.63], [-2.66, -2.1, 13.64], [-0.89, -0.3, 15.01], [-7.99, -4.69, 15.15], [-9.76, -4.69, 15.75], [-7.99, -2.82, 15.91], [-0.89, -1.27, 16.44], [-2.66, -0.96, 16.91], [-7.99, -5.4, 17.35], [-9.76, -5.09, 17.82], [-2.66, -3.54, 18.36], [-7.99, -1.67, 18.51], [-2.66, -1.67, 19.11], [-9.76, -6.06, 19.25], [-7.99, -4.26, 20.62], [-2.66, -2.06, 20.63], [-1.0, -0.29, 21.86], [-8.01, -4.55, 22.15], [-9.76, -4.78, 22.77], [-8.02, -2.82, 22.88], [-0.91, -1.18, 23.23], [-2.6, -1.08, 24.06], [-7.97, -5.24, 24.81], [-9.78, -5.48, 24.77], [-3.03, -3.76, 25.52], [-8.0, -1.96, 25.85], [-2.68, -2.11, 25.71], [-9.97, -6.09, 26.63], [-3.01, -2.03, 27.54], [-3.26, -1.21, 38.23], [-2.09, -3.29, 38.23], [-4.45, -3.29, 36.38], [-3.26, -1.2, 34.32], [-2.09, -3.29, 34.33], [-4.44, -3.33, 32.22], [-3.26, -1.2, 30.44], [-2.08, -3.31, 30.24], [-4.67, -3.89, 27.31], [-3.26, -5.37, 38.23], [-5.64, -1.21, 38.23], [-0.9, -1.2, 36.38], [-3.26, -5.37, 34.32], [-5.63, -1.2, 34.33], [-0.9, -1.19, 32.25], [-3.24, -5.37, 30.05], [-5.64, -1.19, 30.44], [-0.91, -1.16, 28.01], [-6.81, -3.29, 38.23], [-5.64, -5.37, 38.23], [-8.0, -5.37, 36.38], [-6.81, -3.29, 34.32], [-5.63, -5.37, 34.33], [-8.0, -5.34, 32.31], [-6.82, -3.31, 30.26], [-5.65, -5.38, 30.14], [-4.34, -0.17, 27.62]], "largest_force_eV_per_A": 0.04}, "notes_on_the_results": {"warnings": ["The Fermi level has reached r²SCAN's own conduction band, whose carriers hold it back, so the barriers are less sure. The edges are read just behind the relaxed atoms.", "The crystals have begun to react or mix, and the values include that. These atoms have lost at least half of their shortest bonds to their own crystal, and are bonded to the other: 1 O of V₂O₅ (from V to Y)."]}, "run_times": ["structure search with the learned potential PET-MAD and D3 (111 atoms): 190 s on 16 vCPUs (Intel Xeon).", "r²SCAN+rVV10 potentials and edges of a bulk crystal in our DFT code (14 atoms): 6 s on 16 vCPUs (AMD EPYC).", "HSE06 band edges of a bulk crystal in our DFT code (14 atoms): 11 s on 16 vCPUs (AMD EPYC).", "r²SCAN+rVV10 relaxation of a slab in our DFT code, 2 runs (84 to 111 atoms): 261 to 321 s each on 16 vCPUs (AMD EPYC).", "r²SCAN+rVV10 single point of a slab in our DFT code, 2 runs (84 to 111 atoms): 115 to 358 s each on 16 vCPUs (AMD EPYC).", "r²SCAN+rVV10 relaxation of a slab in our DFT code (27 atoms): 86 s on 16 vCPUs (AMD EPYC).", "r²SCAN+rVV10 single point of a slab in our DFT code (27 atoms): 80 s on 16 vCPUs (AMD EPYC)."]}